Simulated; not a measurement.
{"formula": "Ca4PAt5", "space_group": "C2/m", "property": "Bader charges", "method": {"name": "r²SCAN+rVV10, with Bader's analysis of the density", "program": "our DFT code", "known_error": "In our tests on over 100 crystals, our DFT code's and VASP's mean charges of an element differed by 0.01 e in the median, and by about 0.3 e at most, in perchlorates, where our DFT code's match a calculation with all the electrons."}, "notes": ["A Bader charge is not an oxidation state: in a salt it's usually smaller, and in an alloy it also counts how the atoms share the space.", "Our own script averages the atoms' charges, and gives any maximum of the density on a bond between two like atoms of a non-metal or metalloid to those atoms.", "The values leave out spin–orbit coupling.", "The remaining notes are on the crystal's structure and ground state.", "Nearly all the compounds of At from which the hull is built are copies of like elements' compounds, so a missing competing phase is likelier than usual.", "Spin–orbit coupling, left out unless a result names it, is strong in At. In our r²SCAN tests it raised four astatides' formation energies by 0.2 eV per At atom, lowered KAtF₄'s by as much, and narrowed the astatides' gaps by up to 0.9 eV.", "The gap in r²SCAN+rVV10 is typically 20 to 30% too narrow, by our tests.", "With spin–orbit coupling a gap in r²SCAN+rVV10 is usually too narrow, so it needn't be nearer the real one than the gap without."], "values": {"mean_charges_e": {"Ca": 1.47, "P": -2.08, "At": -0.76}, "mean_basin_volumes_Å3": {"Ca": 14.9, "P": 41.8, "At": 54.0}}, "structure": {"cell": {"a": 19.567, "b": 4.401, "c": 8.877, "beta": 103.33}, "sites": [["Ca", "4i", 0.1496, 0, 0.0778], ["Ca", "4i", 0.498, 0, 0.7836], ["P", "2a", 0, 0, 0], ["At", "2c", 0, 0, 0.5], ["At", "4i", 0.3303, 0, 0.6565], ["At", "4i", 0.3302, 0, 0.1765]], "relaxed_in": "r²SCAN+rVV10", "starting_structure": "a guess, made by putting other elements into another crystal's structure, with its cell estimated from like compounds, by learned potentials and a fit to DFT's volumes"}, "ground_state": {"method": "r²SCAN+rVV10", "program": "our DFT code", "energy_above_hull_meV_per_atom": 12, "magnetic_order": "none"}, "run_times": {"this_property": ["Our DFT code, r²SCAN+rVV10 single point with Bader charges (10 atoms, 120 k-points): 25 s on 16 vCPUs (Intel Xeon)."]}}